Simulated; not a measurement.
{"material": "Fd-3m ZnAl₂S₄(110) on Pm-3m SrTiO₃(110)", "family": "junctions of semiconductors and insulators", "design": {"substrate": "SrTiO3", "film": "ZnAl2S4", "fit": 1}, "method": "One abrupt interface between two stoichiometric slabs in vacuum, at 0 K, with the film strained to the substrate. Indices are on the axes of each space group's standard setting. Each crystal was relaxed beforehand in r²SCAN+rVV10 in VASP. The learned potential PET-MAD ranked its faces and endings, and with D3 chose the arrangement, and but for magnetic metals and some other magnets set the film's thinning and inner displacements and each slab's far face, which DFT holds as they are. r²SCAN+rVV10 in our DFT code (PAW, 480 eV, dipole correction) relaxed up to 6 Å on each side of the interface, and the same atoms of each slab alone, for up to three pairs of endings. The values are those of the pair with the highest work of separation less the cost of its two cuts, which is the potential's less what the bare slabs gain in DFT. Band edges are those of the unstrained bulk crystals in HSE06, plus any spin–orbit shift from r²SCAN in VASP, lined up by the atoms' potentials in each slab's middle, and followed to the interface along any field there.", "check_against_measurements": {"summary": "The valence offsets were compared with published measurements on 103 pairs, whatever face was measured, and the conduction offsets on 40, many of them derived from measured gaps. They were 0.91 and 0.93 eV off (root mean square). Half of the valence offsets were within 0.38 eV, but 19 missed by over 1 eV, and the worst by 3.9 eV. Sorted afterwards, those with a face that is said to be made neutral by a partly filled plane, or with a warning of a field, did no better than predicting no change, and those with a gap of over 6 eV were about 1.2 eV off. The work and the dipole are unchecked. About a fifth of the library was added after this comparison: most of its magnets, ordered alloys and semimetals, every crystal of over 24 atoms, and those with Pr, Nd or a noble gas.", "properties": {"valence offset": {"bar": "missed, with a mean error in a change of 0.92 eV, against a bar of 0.35 and 1.76 for predicting no change", "least_change_taken_as_resolved": "0.95 eV"}, "conduction offset": {"bar": "missed, with a mean error in a change of 0.70 eV, against a bar of 0.35 and 1.42 for predicting no change", "least_change_taken_as_resolved": "0.95 eV"}}}, "known_limit": "Our DFT code often warns that a k-mesh, which is shifted off Γ, lacks the crystal's symmetry. For 107 bulk crystals with that warning, the HSE06 gaps were within 0.1 eV of VASP's. Its effect on the slabs is untested.", "warnings": ["Nothing tests how far the two crystals would react in time, or whether this interface could be grown. Other faces, endings or oxygen contents can give very different values."], "caution": "Some of these results are doubtful; see the notes after them.", "substrate": {"formula": "SrTiO3", "space_group": "Pm-3m", "lattice_lengths_A": [3.902, 3.902, 3.902], "face": "(110)", "cells_in_the_ending": 1, "outer_planes_before_relaxing": "O, SrTiO at 1.4 Å, O₂ at 2.8 Å (the cut goes through a plane of O₂, and leaves it partly filled, with O)", "on_the_relaxed_bare_face": "each element's outermost atom lies at a depth of 0.0 Å for O, 1.0 Å for Ti and 1.0 Å for Sr", "hse06_gap_eV": 3.34, "r2scan_rvv10_gap_without_spin_orbit_coupling_eV": 2.27, "spin_orbit_coupling_included": true, "bare_ionisation_energy_eV": 7.16, "bare_electron_affinity_eV": 3.82}, "film": {"formula": "ZnAl2S4", "space_group": "Fd-3m", "lattice_lengths_A": [9.982, 9.982, 9.982], "face": "(110)", "cells_in_the_ending": 1, "outer_planes_before_relaxing": "AlS₂, Zn₂Al₂S₄ at 1.9 Å (the cut goes through a plane of Al₂S₄, and leaves it partly filled, with AlS₂)", "on_the_relaxed_bare_face": "each element's outermost atom lies at a depth of 0.0 Å for S, 0.6 Å for Al and 1.5 Å for Zn", "note": "The lattice lengths are the unstrained crystal's, and the bare levels the strained film's.", "hse06_gap_eV": 3.41, "r2scan_rvv10_gap_without_spin_orbit_coupling_eV": 2.87, "spin_orbit_coupling_included": true, "bare_ionisation_energy_eV": 6.78, "bare_electron_affinity_eV": 3.37}, "fit": "1 cell of ZnAl₂S₄(110) on 3 of SrTiO₃(110), with [1-10] along [1-11], in 64.6 Å² and 189 atoms; the film is strained by −4.2% and −4.2% in the plane and +3.4% along its normal", "values": {"valence_offset_eV": 0.8, "conduction_offset_eV": 0.87, "work_of_separation_J_per_m2": 0.9, "shortest_distance_across_A": 1.73, "interface_dipole_eV": 0.42, "alignment": "staggered (type II), with the lower conduction edge in SrTiO₃ and the higher valence edge in ZnAl₂S₄"}, "standard_errors": {}, "definitions": {"valence_offset_eV": "The film's valence edge less the substrate's.", "conduction_offset_eV": "The film's conduction edge less the substrate's.", "work_of_separation_J_per_m2": "The energy to part the interface into two relaxed slabs, with the film still strained.", "shortest_distance_across_A": "The shortest distance between an atom of the substrate and one of the film.", "interface_dipole_eV": "How far joining raises the film's levels against the substrate's, from where a common vacuum level puts them."}, "search": ["the learned potential PET-MAD, with D3's dispersion, relaxed 32 placings, and has a work of separation of 0.96 J/m² for this one", "SrTiO₃ ends, before relaxing and in one cell of its face, in O, SrTiO at 1.4 Å, O₂ at 2.8 Å (the cut goes through a plane of O₂, and leaves it partly filled, with O)", "ZnAl₂S₄ ends, before relaxing and in one cell of its face, in AlS₂, Zn₂Al₂S₄ at 1.9 Å (the cut goes through a plane of Al₂S₄, and leaves it partly filled, with AlS₂)"], "other_endings": [], "bonding": "shortest distance across 1.73 Å (Al–O, the film's atom first); contacts within 1.17 times their covalent radii and 0.7 Å of both atoms' shortest: Al–O 1.5 per nm² at 1.73 Å, S–Ti 1.5 per nm² at 2.81 Å, S–Sr 4.6 per nm² at 2.93–3.44 Å", "structure": {"cell_A": [[3.902, 5.518, 0.0], [-7.804, 5.518, 0.0], [0.0, 0.0, 56.0]], "symbols": "O Sr Ti O O O Sr Ti O O O Sr Ti O O O Sr Ti O O O Sr Ti O O O Sr Ti O O O Sr Ti O O O Sr Ti O O O Sr Ti O O O Sr Ti O O O Sr Ti O O O Sr Ti O O O Sr Ti O O O Sr Ti O O O Sr Ti O O O Sr Ti O O O Sr Ti O O O Sr Ti O O O Sr Ti O O O Sr Ti O O O Sr Ti O O S Al S Zn Zn Al Al S S S S S S Al Al S S Zn Zn Al Al S S S S S S Al Al S S Zn Zn Al Al S S S S S S Al Al S S Zn Zn Al Al S S S S S S Al Al S S Zn Zn Al Al S S S S S S Al Al S S Zn Zn Al Al S S S S S Al S", "substrate_atoms": 105, "positions_from_the_learned_potential_A": [[-5.85, 4.44, 6.83], [-3.9, 5.59, 7.91], [-1.95, 8.55, 7.86], [-3.9, 8.12, 7.73], [-1.95, 6.72, 9.15], [-1.95, 9.48, 9.41], [-3.9, 8.31, 10.68], [-1.95, 5.58, 10.63], [-3.9, 5.5, 10.64], [-5.85, 4.14, 12.03], [-1.95, 6.9, 12.03], [-3.9, 5.52, 13.41], [-1.95, 8.28, 13.41], [-3.9, 8.28, 13.41], [-1.95, 6.9, 14.79], [-5.85, 4.14, 14.79], [-3.9, 8.28, 16.17], [-1.95, 5.52, 16.17], [-3.9, 5.52, 16.17], [-5.85, 4.14, 17.55], [-1.95, 6.9, 17.55], [-3.9, 5.52, 18.93], [-1.95, 8.28, 18.93], [-3.9, 8.28, 18.93], [-1.93, 6.92, 20.37], [-5.83, 4.15, 20.24], [-3.88, 8.3, 21.61], [-1.96, 5.54, 21.69], [-3.9, 5.52, 21.68], [-1.88, 9.41, 22.87], [-1.93, 6.6, 23.23], [-3.96, 5.46, 24.28], [-1.97, 8.38, 24.35], [-3.91, 8.04, 24.34], [-1.98, 9.6, 25.58], [1.95, 4.44, 6.83], [0.0, 0.07, 7.91], [1.95, 3.03, 7.86], [0.0, 2.6, 7.73], [-5.85, 6.72, 9.15], [1.95, 3.96, 9.41], [0.0, 2.79, 10.68], [-5.85, 5.58, 10.63], [-3.9, 11.02, 10.64], [1.95, 4.14, 12.03], [-5.85, 6.9, 12.03], [0.0, 0.0, 13.41], [1.95, 2.76, 13.41], [0.0, 2.76, 13.41], [-5.85, 6.9, 14.79], [1.95, 4.14, 14.79], [0.0, 2.76, 16.17], [-5.85, 5.52, 16.17], [0.0, 0.0, 16.17], [1.95, 4.14, 17.55], [-5.85, 6.9, 17.55], [0.0, 0.0, 18.93], [1.95, 2.76, 18.93], [0.0, 2.76, 18.93], [-5.85, 6.95, 20.4], [1.93, 4.19, 20.21], [-0.01, 2.75, 21.65], [-5.92, 5.56, 21.72], [-3.9, 10.96, 21.57], [1.96, 3.88, 22.8], [-5.98, 6.58, 23.28], [0.05, 0.09, 25.12], [1.99, 2.94, 24.34], [-0.0, 2.7, 24.43], [1.98, 4.27, 25.47], [-1.95, 4.44, 6.83], [0.0, 5.59, 7.91], [-1.95, 3.03, 7.86], [0.0, 8.12, 7.73], [1.95, 6.72, 9.15], [-1.95, 3.96, 9.41], [-3.9, 2.79, 10.68], [1.95, 5.58, 10.63], [0.0, 5.5, 10.64], [-1.95, 4.14, 12.03], [-1.95, 1.38, 12.03], [0.0, 5.52, 13.41], [-1.95, 2.76, 13.41], [-3.9, 2.76, 13.41], [-1.95, 1.38, 14.79], [-1.95, 4.14, 14.79], [-3.9, 2.76, 16.17], [1.95, 5.52, 16.17], [0.0, 5.52, 16.17], [-1.95, 4.14, 17.55], [-1.95, 1.38, 17.55], [0.0, 5.52, 18.93], [-1.95, 2.76, 18.93], [-3.9, 2.76, 18.93], [-1.96, 1.42, 20.4], [-1.94, 4.17, 20.25], [-0.01, 8.28, 21.59], [1.96, 5.53, 21.7], [0.02, 5.48, 21.73], [-2.0, 3.87, 22.89], [2.04, 6.62, 23.3], [0.03, 5.48, 24.45], [-1.94, 2.8, 24.34], [0.04, 8.03, 24.48], [-2.03, 4.44, 25.48], [-2.74, 8.8, 49.17], [-4.34, 9.93, 48.34], [1.57, 5.75, 48.61], [-1.68, 8.05, 47.28], [-5.53, 6.63, 46.43], [0.41, 4.76, 46.76], [-1.8, 1.66, 46.76], [0.26, 0.39, 46.78], [-3.38, 3.2, 47.02], [2.3, 3.26, 46.78], [-1.57, 5.76, 47.01], [1.47, 5.82, 45.03], [-0.6, 3.15, 45.33], [-2.49, 4.49, 45.28], [-4.41, 9.99, 44.94], [-2.52, 8.65, 44.96], [-4.34, 5.8, 44.85], [0.31, 2.51, 43.28], [0.4, 6.58, 43.12], [-5.4, 4.44, 43.23], [-3.41, 7.25, 43.23], [-1.64, 5.73, 43.27], [-5.32, 8.68, 43.2], [-3.38, 3.26, 43.27], [-7.38, 5.76, 43.2], [-4.39, 5.83, 41.57], [-2.53, 8.65, 41.57], [-4.43, 10.0, 41.41], [-2.48, 4.48, 41.41], [-0.57, 3.13, 41.25], [1.46, 5.83, 41.25], [-1.57, 7.98, 39.59], [-5.35, 6.5, 39.59], [0.44, 4.48, 39.59], [-1.51, 1.72, 39.59], [-7.47, 5.77, 39.59], [-3.35, 3.19, 39.59], [-5.36, 8.75, 39.59], [-1.55, 5.73, 39.59], [1.46, 5.83, 37.92], [-0.57, 3.13, 37.92], [-2.48, 4.48, 37.76], [-4.43, 10.0, 37.76], [-2.52, 8.65, 37.6], [-4.39, 5.83, 37.6], [0.38, 2.46, 35.94], [0.51, 6.5, 35.94], [-5.41, 4.48, 35.94], [-3.46, 7.24, 35.94], [-1.62, 5.77, 35.94], [-5.3, 8.71, 35.94], [-3.41, 3.23, 35.94], [-7.41, 5.73, 35.94], [-4.39, 5.83, 34.27], [-2.53, 8.65, 34.27], [-4.43, 10.0, 34.11], [-2.48, 4.48, 34.11], [-0.57, 3.13, 33.96], [1.46, 5.83, 33.96], [-1.61, 7.99, 32.25], [-5.44, 6.57, 32.41], [0.46, 4.47, 32.28], [-1.52, 1.72, 32.3], [-7.49, 5.74, 32.26], [-3.37, 3.22, 32.3], [-5.36, 8.78, 32.28], [-1.52, 5.74, 32.29], [1.45, 5.89, 30.63], [-0.58, 3.07, 30.64], [-2.39, 4.5, 30.47], [-4.52, 10.02, 30.35], [-2.59, 8.64, 30.22], [-4.34, 5.87, 30.51], [0.24, 2.26, 28.6], [0.8, 6.51, 28.49], [-5.36, 4.73, 28.82], [-3.94, 7.38, 28.87], [-1.28, 5.58, 28.55], [2.24, 3.33, 28.57], [-3.65, 3.27, 28.83], [-7.37, 5.54, 28.48], [-4.25, 6.01, 27.14], [-2.4, 4.23, 27.16], [-1.59, 1.92, 26.98]], "relaxed_positions_A": [[-5.85, 4.44, 6.83], [-3.9, 5.59, 7.91], [-1.95, 8.55, 7.86], [-3.9, 8.12, 7.73], [-1.95, 6.72, 9.15], [-1.95, 9.48, 9.41], [-3.9, 8.31, 10.68], [-1.95, 5.58, 10.63], [-3.9, 5.5, 10.64], [-5.85, 4.14, 12.03], [-1.95, 6.9, 12.03], [-3.9, 5.52, 13.41], [-1.95, 8.28, 13.41], [-3.9, 8.28, 13.41], [-1.95, 6.9, 14.79], [-5.85, 4.14, 14.79], [-3.9, 8.28, 16.17], [-1.95, 5.52, 16.17], [-3.9, 5.52, 16.17], [-5.85, 4.14, 17.55], [-1.95, 6.9, 17.55], [-3.9, 5.52, 18.93], [-1.95, 8.28, 18.93], [-3.9, 8.28, 18.93], [-1.93, 6.91, 20.37], [-5.84, 4.15, 20.24], [-3.88, 8.29, 21.62], [-1.95, 5.54, 21.68], [-3.9, 5.51, 21.68], [-1.88, 9.42, 22.87], [-1.93, 6.61, 23.23], [-3.96, 5.46, 24.29], [-1.97, 8.39, 24.35], [-3.91, 8.06, 24.33], [-1.97, 9.62, 25.57], [1.95, 4.44, 6.83], [0.0, 0.07, 7.91], [1.95, 3.03, 7.86], [0.0, 2.6, 7.73], [-5.85, 6.72, 9.15], [1.95, 3.96, 9.41], [0.0, 2.79, 10.68], [-5.85, 5.58, 10.63], [-3.9, 11.02, 10.64], [1.95, 4.14, 12.03], [-5.85, 6.9, 12.03], [0.0, 0.0, 13.41], [1.95, 2.76, 13.41], [0.0, 2.76, 13.41], [-5.85, 6.9, 14.79], [1.95, 4.14, 14.79], [0.0, 2.76, 16.17], [-5.85, 5.52, 16.17], [0.0, 0.0, 16.17], [1.95, 4.14, 17.55], [-5.85, 6.9, 17.55], [0.0, 0.0, 18.93], [1.95, 2.76, 18.93], [0.0, 2.76, 18.93], [-5.85, 6.94, 20.39], [1.93, 4.19, 20.21], [-0.0, 2.74, 21.65], [-5.9, 5.55, 21.72], [-3.9, 10.97, 21.57], [1.95, 3.88, 22.8], [-5.97, 6.59, 23.27], [0.05, 0.09, 25.08], [1.99, 2.95, 24.35], [0.0, 2.7, 24.43], [1.97, 4.3, 25.45], [-1.95, 4.44, 6.83], [0.0, 5.59, 7.91], [-1.95, 3.03, 7.86], [0.0, 8.12, 7.73], [1.95, 6.72, 9.15], [-1.95, 3.96, 9.41], [-3.9, 2.79, 10.68], [1.95, 5.58, 10.63], [0.0, 5.5, 10.64], [-1.95, 4.14, 12.03], [-1.95, 1.38, 12.03], [0.0, 5.52, 13.41], [-1.95, 2.76, 13.41], [-3.9, 2.76, 13.41], [-1.95, 1.38, 14.79], [-1.95, 4.14, 14.79], [-3.9, 2.76, 16.17], [1.95, 5.52, 16.17], [0.0, 5.52, 16.17], [-1.95, 4.14, 17.55], [-1.95, 1.38, 17.55], [0.0, 5.52, 18.93], [-1.95, 2.76, 18.93], [-3.9, 2.76, 18.93], [-1.97, 1.42, 20.39], [-1.95, 4.16, 20.25], [-0.01, 8.27, 21.6], [1.97, 5.52, 21.7], [0.01, 5.47, 21.72], [-1.99, 3.88, 22.9], [2.04, 6.63, 23.29], [0.03, 5.48, 24.45], [-1.94, 2.81, 24.35], [0.04, 8.04, 24.47], [-2.02, 4.45, 25.48], [-2.75, 8.8, 49.2], [-4.36, 9.93, 48.36], [1.55, 5.75, 48.64], [-1.7, 8.05, 47.31], [-5.55, 6.63, 46.46], [0.39, 4.76, 46.79], [-1.81, 1.66, 46.79], [0.24, 0.39, 46.81], [-3.4, 3.2, 47.04], [2.28, 3.26, 46.8], [-1.58, 5.76, 47.03], [1.45, 5.82, 45.06], [-0.62, 3.15, 45.36], [-2.51, 4.49, 45.31], [-4.43, 9.99, 44.97], [-2.54, 8.65, 44.98], [-4.36, 5.8, 44.87], [0.29, 2.51, 43.31], [0.38, 6.58, 43.14], [-5.42, 4.44, 43.26], [-3.43, 7.25, 43.26], [-1.65, 5.73, 43.29], [-5.33, 8.68, 43.23], [-3.4, 3.26, 43.29], [-7.4, 5.76, 43.23], [-4.41, 5.83, 41.6], [-2.54, 8.65, 41.6], [-4.45, 10.0, 41.44], [-2.5, 4.48, 41.44], [-0.59, 3.13, 41.28], [1.44, 5.83, 41.28], [-1.59, 7.98, 39.61], [-5.36, 6.5, 39.61], [0.43, 4.48, 39.61], [-1.53, 1.72, 39.61], [-7.49, 5.77, 39.61], [-3.36, 3.19, 39.61], [-5.38, 8.75, 39.61], [-1.57, 5.73, 39.61], [1.44, 5.83, 37.95], [-0.59, 3.13, 37.95], [-2.5, 4.48, 37.79], [-4.45, 10.0, 37.79], [-2.54, 8.65, 37.63], [-4.41, 5.83, 37.63], [0.36, 2.46, 35.97], [0.49, 6.5, 35.97], [-5.43, 4.48, 35.97], [-3.48, 7.24, 35.96], [-1.64, 5.77, 35.96], [-5.32, 8.71, 35.96], [-3.43, 3.23, 35.97], [-7.42, 5.73, 35.96], [-4.41, 5.83, 34.3], [-2.54, 8.65, 34.3], [-4.45, 10.0, 34.14], [-2.5, 4.48, 34.14], [-0.59, 3.13, 33.98], [1.44, 5.83, 33.98], [-1.62, 7.99, 32.28], [-5.45, 6.56, 32.44], [0.44, 4.47, 32.3], [-1.54, 1.72, 32.33], [-7.5, 5.74, 32.29], [-3.39, 3.22, 32.31], [-5.38, 8.78, 32.31], [-1.54, 5.73, 32.31], [1.44, 5.88, 30.65], [-0.6, 3.07, 30.67], [-2.41, 4.5, 30.48], [-4.53, 10.02, 30.39], [-2.6, 8.62, 30.23], [-4.35, 5.88, 30.53], [0.23, 2.25, 28.65], [0.81, 6.49, 28.5], [-5.37, 4.73, 28.84], [-3.96, 7.38, 28.88], [-1.28, 5.58, 28.56], [2.21, 3.34, 28.58], [-3.66, 3.27, 28.81], [-7.39, 5.53, 28.5], [-4.26, 6.02, 27.15], [-2.38, 4.22, 27.16], [-1.58, 1.91, 26.98]], "largest_force_eV_per_A": 0.061}, "notes_on_the_results": {"warnings": ["SrTiO₃'s bare levels, and so the dipole, are those of its partly filled plane, and may be far from a real surface's. So may the line-up, where the crystals hardly bond.", "In the slab of ZnAl₂S₄, the elements' potentials have shifted from the bulk's by amounts that differ by 0.27 eV, and their mean places its edges.", "ZnAl₂S₄'s bare levels, and so the dipole, are those of its partly filled plane, and may be far from a real surface's. So may the line-up, where the crystals hardly bond.", "The joined cell has rearranged, moving an atom of S in ZnAl₂S₄ by 1.6 Å, and another search could end elsewhere.", "Alone, the slab of ZnAl₂S₄ has rearranged, moving an atom of S by 1.3 Å, much as in the joined cell. Its bare levels are that slab's, and the work is measured against it."]}, "run_times": ["structure search with the learned potential PET-MAD and D3 (189 atoms): 567 s on 16 vCPUs (AMD EPYC).", "r²SCAN+rVV10 potentials and edges of a bulk crystal in our DFT code, 2 runs (5 to 14 atoms): 4 to 11 s each on 16 vCPUs (AMD EPYC, Intel Xeon).", "HSE06 band edges of a bulk crystal in our DFT code, 2 runs (5 to 14 atoms): 5 to 12 s each on 16 vCPUs (AMD EPYC, Intel Xeon).", "r²SCAN+rVV10 relaxation of a slab in our DFT code, 3 runs (84 to 189 atoms): 81 to 1,022 s each on 16 vCPUs (AMD EPYC).", "r²SCAN+rVV10 single point of a slab in our DFT code, 3 runs (84 to 189 atoms): 26 to 242 s each on 16 vCPUs (AMD EPYC)."]}